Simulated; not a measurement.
{"title": "Diffusion of Na through TaC, as an interstitial", "series": ["Guests in TaC, between the sites", "Na in conducting carbides, between the sites"], "method": "Plane-wave PAW DFT in our DFT code, in a neutral periodic cell of the ideal crystal, of fixed size, at 0 K, with no zero-point energy or spin–orbit coupling. The learned potential PET-OMat-S 1.0 proposed starting structures, and gives none of the values. r²SCAN relaxed them with quicker settings: a 2×2×2 k-mesh, a smearing of 0.2 eV, coarser grids, larger cores for a host's late metals, and plane waves that fade out around 390 eV. r²SCAN's energies are single points at those structures, on a 5×5×5 mesh (interpolated from a coarser one) with that cutoff at 390 eV and a search for lower electronic and magnetic states, and are extrapolated from a smearing of 0.1 eV to none. PBEsol, RPBE and optB86b-vdW gave single points on the coarse mesh, with spin only where r²SCAN has moments and with those structures stretched to each one's own lattice, and take r²SCAN's correction for the mesh. Tantalum has 13 valence electrons.", "search": "The potential found 8 forms and tried 51 paths between them. r²SCAN then made 14 relaxations, screened the saddles that could matter by single points, and made 5 climbing-image elastic bands, from bent starts. No saddle's vibrations were calculated. The search lets the guest push out a host atom that stays near, but adds no other defect to the ideal crystal. This is diffusion through the perfect lattice, while in a real film grain boundaries are often much faster.", "definitions": "The migration barrier is the highest saddle of the lowest path found on which the guest can travel without end, over the defect's lowest form. The highest saddle over the guest's own element is the solution energy plus the barrier. The guest comes from body-centred cubic Na. The host's formation energy takes its carbon from diamond. A relaxation volume is by how much the defect would swell a free crystal, and directions are on the conventional cell's three axes.", "known_errors": "Interstitials' barriers in compounds haven't been checked against measurements. In tests, a final mesh 1.6 times as dense moved 9 barriers by 0.01 eV on average (0.4% of their size, and 0.03 eV at most), and 21 vacancies' formation energies by 0.03 eV on average (1.4% of their size, and 0.13 eV at most). Cells of twice the size moved 14 barriers by 0.09 eV on average (3.0% of their size, and 0.39 eV at most), and 12 vacancies' formation energies by 0.07 eV on average (2.3% of their size, and 0.29 eV at most). VASP in our DFT code's place moved 7 barriers by 0.01 eV on average (0.3% of their size, and 0.02 eV at most), and 4 vacancies' formation energies by 0.01 eV on average (0.3% of their size, and 0.02 eV at most). The search can miss a lower path or form. Of 53 routes that a test searched again, twice as hard and with other potentials, 4 ended with a saddle or a resting form over 0.1 eV lower, and 2 with one that much higher, by up to 23% of the barrier. ", "host": {"name": "TaC", "structure": "rock salt", "space_group": "Fm-3m (225)", "r²SCAN lattice constants, Å": [4.462, 4.462, 4.462], "r²SCAN bulk modulus, GPa": 336, "supercell": "128 sites, at least 12.62 Å from their images", "formation energy, eV per atom": {"r²SCAN": -0.74, "PBEsol": -0.68, "RPBE": -0.65, "optB86b-vdW": -0.7}, "r²SCAN mean Bader charges, e": {"Ta": 2.01, "C": -2.01}, "r²SCAN chemical potentials, in eV from the pure elements'": {"Ta-rich (where C vacancies cost nothing)": {"Ta": -0.85, "C": -0.63}, "C-rich": {"Ta": -1.48, "C": 0.0}}}, "values": {"migration barrier, eV": {"r²SCAN": 0.93, "PBEsol": 0.93, "RPBE": 0.84, "optB86b-vdW": 0.93}, "solution energy, eV": {"r²SCAN": 10.95, "PBEsol": 11.31, "RPBE": 11.22, "optB86b-vdW": 10.99}, "highest saddle over the guest's own element, eV": {"r²SCAN": 11.88, "PBEsol": 12.24, "RPBE": 12.06, "optB86b-vdW": 11.93}, "directions": "That barrier is for travel in all three dimensions.", "agreement": "r²SCAN, PBEsol, RPBE and optB86b-vdW put the migration barrier from 0.84 to 0.93 eV, a spread of 10% of r²SCAN's value."}, "rates": {"about": "Each is log₁₀ of a rate in s⁻¹, as ν exp(−E/kT) with that functional's energy. ν is 6.2 THz, the frequency in a sine-shaped well of the limiting hop's r²SCAN height, length and mass. That leaves out the entropy and the number of equivalent hops, which can add two or more decades, and an error of 0.1 eV is 0.75 decades at 400 °C.", "one interstitial's passages over the highest saddle": {"100 °C": {"r²SCAN": 0.2, "PBEsol": 0.3, "RPBE": 1.4, "optB86b-vdW": 0.2}, "400 °C": {"r²SCAN": 5.8, "PBEsol": 5.9, "RPBE": 6.5, "optB86b-vdW": 5.8}, "800 °C": {"r²SCAN": 8.4, "PBEsol": 8.5, "RPBE": 8.8, "optB86b-vdW": 8.4}}}, "the lowest form, in r²SCAN": {"form": "The guest lies off the sites, 1.92 Å from the nearest.", "guest's nearest atoms' distances, Å": {"C": [2.06, 2.07, 2.07, 2.07], "Ta": [2.3, 2.3, 2.3, 2.3]}, "guest's Bader charge, e": 0.68, "guest's Bader volume, Å³": 4.8, "guest's moment, μB": 0.0, "relaxation volume, Å³": 17.9, "atoms around the guest (x y z from it, Å)": "C -1.19 -1.19 -1.19; C -1.19 1.20 1.20; C 1.20 1.20 -1.19; C 1.20 -1.19 1.20; Ta -1.32 1.33 -1.32; Ta 1.34 -1.32 -1.32; Ta -1.32 -1.32 1.34; Ta 1.33 1.33 1.33"}, "the highest saddle, in r²SCAN": {"on a hop in which": "the guest moves 2.24 Å", "guest's nearest atoms' distances, Å": {"C": [1.95, 1.95], "Ta": [2.15, 2.15]}, "guest's Bader charge, e": 0.7, "guest's Bader volume, Å³": 5.0, "guest's moment, μB": 0.0, "relaxation volume, Å³": 19.5, "atoms around the guest (x y z from it, Å)": "C 1.38 -1.38 0.00; C -1.38 1.38 0.00; Ta -1.52 -1.52 0.00; Ta 1.52 1.52 0.00; C -1.12 -1.12 -2.14; C 1.12 1.12 2.14; C -1.12 -1.12 2.14; C 1.12 1.12 -2.14; Ta 1.18 -1.18 2.25; Ta -1.18 1.18 2.25; Ta -1.18 1.18 -2.25; Ta 1.18 -1.18 -2.25"}, "path": {"about": "Energies here are r²SCAN's with the quicker settings, over form A, which is the lowest with the final ones. These hops can be repeated without end, and each round advances the guest by 2.23 Å along [0 1 0] on average.", "forms": {"A": {"energy, eV": 0.0, "form": "The guest lies off the sites, 1.92 Å from the nearest."}}, "hops": [{"from": "A", "to": "A", "in which": "the guest moves 2.24 Å", "top, eV": 0.93}]}, "run_times": ["r²SCAN relaxation of the perfect supercell, in our DFT code (128 atoms): 65 s on 16 vCPUs (AMD EPYC).", "r²SCAN single points at the full cutoff, on the fine mesh with a search for lower electronic states, and on the coarse mesh, in our DFT code, 3 runs (128 to 129 atoms): 463 to 719 s each on 16 vCPUs (AMD EPYC).", "single points in PBEsol, RPBE, optB86b-vdW, in our DFT code, 2 runs (128 to 129 atoms): 100 to 333 s each on 8 vCPUs (AMD EPYC).", "relaxations of a reference crystal or molecule in each functional, in our DFT code, 8 runs (1 to 8 atoms): 4 to 18 s each on 8 vCPUs (AMD EPYC).", "a search for forms and paths with the learned potential PET-OMat-S 1.0, which only proposes structures (129 atoms): 1,344 s on 8 vCPUs (AMD EPYC).", "a stretch of the search for the lowest path, which is many r²SCAN relaxations and elastic bands, in our DFT code, 2 runs (129 atoms): 1,502 to 2,759 s each on 16 vCPUs (AMD EPYC, Intel Xeon)."]}